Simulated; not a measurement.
{"material": "Pm-3m NbRh₃(110) on R-3c LaAlO₃(10-14)", "family": "metals on semiconductors and insulators", "design": {"substrate": "LaAlO3", "film": "NbRh3", "fit": 1}, "method": "One abrupt interface between two stoichiometric slabs in vacuum, at 0 K, with the film strained to the substrate. Indices are on the axes of each space group's standard setting. Each crystal was relaxed beforehand in r²SCAN+rVV10 in VASP. The learned potential PET-MAD ranked its faces and endings, and with D3 chose the arrangement, and but for magnetic metals and some other magnets set the film's thinning and inner displacements and each slab's far face, which DFT holds as they are. r²SCAN+rVV10 in our DFT code (PAW, 480 eV, dipole correction) relaxed up to 6 Å on each side of the interface, and the same atoms of each slab alone, for up to three pairs of endings. The values are those of the pair with the highest work of separation less the cost of its two cuts, which is the potential's less what the bare slabs gain in DFT. Band edges are those of the unstrained bulk crystals in HSE06, plus any spin–orbit shift from r²SCAN in VASP, lined up by the atoms' potentials in each slab's middle, and followed to the interface along any field there.", "check_against_measurements": {"summary": "The barriers were compared with published measurements on 249 pairs, whatever face was measured and with a pair's two barriers related by its measured gap, and were 0.45 eV off for electrons and 0.53 for holes (root mean square), with the largest misses on wide gaps. Their differences between two substrates under one metal beat predicting none, though for electrons only narrowly without the gaps of over 5 eV, but those between two metals on one substrate didn't: they were 0.44 eV off against 0.38, though 70% of those measured at 0.2 eV or more had the right sign. The works were compared with those of 62 pairs, mostly from liquid drops on ceramics or glass and then raised by 28% (the median by which the solid metals' calculated surface energies exceed their liquids' measured surface tensions), and were 0.76 J/m² too high on average, most of all on nitrides, SiC and diamond, and their differences were worse than predicting none (1.04 against 0.54 J/m²). The dipole is unchecked. Where two metals' barriers were calculated to differ by 0.65 eV or more, the measured difference was typically a third of that, so a ranking of metals is the calculation's, and may not hold in real contacts. The 25 electron barriers that were calculated at 0.6 eV or less, with 1.5 eV or more for holes, were 0.5 eV too low on average. About a fifth of the library was added after this comparison: most of its magnets, ordered alloys and semimetals, every crystal of over 24 atoms, and those with Pr, Nd or a noble gas. Eleven electron barriers with those metals, seven of them Cr's, were then 0.77 eV off, or 0.43 without Cr on BN, which was 2.2 eV too low. Three more were stopped unfinished.", "properties": {"electron barrier": {"bar": "missed, with an error in a change of substrate of 0.63 eV, against a bar of 0.40 and 1.31 for predicting no change", "least_change_taken_as_resolved": "0.65 eV"}, "hole barrier": {"bar": "missed, with an error in a change of substrate of 0.80 eV, against a bar of 0.40 and 1.71 for predicting no change", "least_change_taken_as_resolved": "0.8 eV"}}, "failed": {"a barrier's change between two metals on one substrate": "an error of 0.44 eV, against a bar of 0.40 and 0.38 for predicting no change", "work of separation": "an error in a change of 1.04 J/m², against a bar of 0.45 and 0.54 for predicting no change"}}, "known_limit": "Against measurements of liquid metals on crystals with a gap, this method's works of separation did worse than predicting no change. They are those of ideal, clean faces, and can be many times the measured ones, above all on diamond, SiC and nitrides.", "warnings": ["Nothing tests how far the two crystals would react in time, or whether this interface could be grown. Other faces, endings or oxygen contents can give very different values."], "caution": "Some of these results are doubtful; see the notes after them.", "substrate": {"formula": "LaAlO3", "space_group": "R-3c", "lattice_lengths_A": [5.35, 5.35, 13.066], "face": "(10-14)", "cells_in_the_ending": 1, "outer_planes_before_relaxing": "O₂, La₂Al₂O₂ at 1.4 Å, O₄ at 2.7 Å (the cut goes through a plane of O₄, and leaves it partly filled, with O₂)", "on_the_relaxed_bare_face": "each element's outermost atom lies at a depth of 0.0 Å for O, 0.9 Å for La and 1.1 Å for Al", "hse06_gap_eV": 5.24, "r2scan_rvv10_gap_without_spin_orbit_coupling_eV": 4.34, "spin_orbit_coupling_included": true, "bare_ionisation_energy_eV": 7.46, "bare_electron_affinity_eV": 2.22}, "film": {"formula": "NbRh3", "space_group": "Pm-3m", "lattice_lengths_A": [3.86, 3.86, 3.86], "face": "(110)", "cells_in_the_ending": 1, "outer_planes_before_relaxing": "NbRh, Rh₂ at 1.4 Å, NbRh at 2.7 Å", "on_the_relaxed_bare_face": "each element's outermost atom lies at a depth of 0.0 Å for Rh and 0.1 Å for Nb", "note": "The lattice lengths are the unstrained crystal's, and the bare levels the strained film's.", "bare_work_function_eV": 4.06}, "fit": "2 cells of NbRh₃(110) on 1 of LaAlO₃(10-14), with [1-10] along [1-210], in 40.4 Å² and 110 atoms; the film is strained by −2.0% and −2.1% in the plane and +1.7% along its normal", "values": {"electron_barrier_eV": 1.43, "hole_barrier_eV": 3.81, "work_of_separation_J_per_m2": 2.39, "shortest_distance_across_A": 1.96, "interface_dipole_eV": 0.41}, "standard_errors": {}, "definitions": {"electron_barrier_eV": "The substrate's conduction edge less the Fermi level.", "hole_barrier_eV": "The Fermi level less the substrate's valence edge.", "work_of_separation_J_per_m2": "The energy to part the interface into two relaxed slabs, with the film still strained.", "shortest_distance_across_A": "The shortest distance between an atom of the substrate and one of the film.", "interface_dipole_eV": "How far joining raises the film's levels against the substrate's, from where a common vacuum level puts them."}, "search": ["the learned potential PET-MAD, with D3's dispersion, relaxed 80 placings of 9 pairs of endings, and has a work of separation of 2.67 J/m² for this one", "LaAlO₃ ends, before relaxing and in one cell of its face, in O₂, La₂Al₂O₂ at 1.4 Å, O₄ at 2.7 Å (the cut goes through a plane of O₄, and leaves it partly filled, with O₂)", "NbRh₃ ends, before relaxing and in one cell of its face, in NbRh, Rh₂ at 1.4 Å, NbRh at 2.7 Å"], "other_endings": ["in the same DFT with LaAlO₃ ending in O₂, La₂Al₂O₂ at 1.3 Å, O₄ at 2.6 Å (the cut goes through a plane of O₄, and leaves it partly filled, with O₂), which ranks 0.14 J/m² behind: electron barrier 1.57 eV, hole barrier 3.68 eV, dipole +0.19 eV and work of separation 2.09 J/m², with a bare ionisation energy of 7.54 eV for LaAlO₃ and Nb–O nearest across (its joined cell's furthest atom, of O, moved 0.23 Å)", "in the same DFT with LaAlO₃ ending in another arrangement of the same planes, which ranks 0.22 J/m² behind: electron barrier 1.50 eV, hole barrier 3.74 eV, dipole +0.14 eV and work of separation 2.12 J/m², with a bare ionisation energy of 7.66 eV for LaAlO₃ and Nb–O nearest across (its joined cell's furthest atom, of O, moved 0.33 Å)"], "bonding": "shortest distance across 1.96 Å (Nb–O, the film's atom first); contacts within 1.17 times their covalent radii and 0.7 Å of both atoms' shortest: Nb–O 4.9 per nm² at 1.96–1.97 Å, Rh–La 12.4 per nm² at 3.44–3.87 Å", "structure": {"cell_A": [[5.35, 0.0, 0.0], [0.0, 7.558, 0.0], [0.0, 0.0, 46.08]], "symbols": "O O La La Al Al O O O O O O La La Al Al O O O O O O La La Al Al O O O O O O La La Al Al O O O O O O La La Al Al O O O O O O La La Al Al O O O O O O La La Al Al O O O O Rh Rh Nb Rh Rh Rh Nb Rh Rh Rh Nb Rh Rh Rh Nb Rh Rh Rh Nb Rh Rh Rh Nb Rh Rh Rh Nb Rh Rh Rh Nb Rh Rh Rh Nb Rh Rh Rh Nb Rh", "substrate_atoms": 70, "positions_from_the_learned_potential_A": [[4.33, 3.74, 6.96], [4.32, 7.54, 7.0], [5.27, 5.64, 7.92], [5.29, 1.87, 7.96], [2.84, 3.74, 8.05], [2.82, 7.55, 8.07], [2.6, 5.64, 7.92], [2.48, 1.87, 7.86], [1.25, 7.49, 9.14], [3.93, 3.67, 9.47], [1.31, 3.79, 9.22], [3.87, 0.05, 9.54], [2.65, 1.88, 10.71], [2.65, 5.63, 10.66], [0.01, 7.54, 10.66], [5.34, 3.75, 10.66], [0.13, 1.86, 10.68], [5.26, 5.65, 10.64], [4.01, 3.67, 12.02], [1.43, 7.44, 11.9], [4.12, 0.06, 12.12], [1.33, 3.85, 12.01], [5.35, 5.65, 13.34], [5.35, 1.87, 13.34], [2.67, 3.76, 13.34], [2.67, 7.54, 13.34], [2.83, 5.65, 13.34], [2.52, 1.87, 13.34], [1.26, 7.43, 14.6], [4.09, 3.65, 14.6], [1.41, 3.87, 14.75], [3.94, 0.09, 14.75], [2.67, 1.88, 16.01], [2.67, 5.65, 16.01], [5.35, 7.54, 16.01], [5.35, 3.76, 16.01], [0.15, 1.88, 16.01], [5.2, 5.65, 16.01], [3.94, 3.66, 17.27], [1.41, 7.44, 17.27], [4.09, 0.1, 17.42], [1.26, 3.87, 17.42], [5.35, 5.66, 18.68], [5.35, 1.88, 18.68], [2.67, 3.77, 18.68], [2.67, 7.55, 18.68], [2.83, 5.66, 18.68], [2.52, 1.88, 18.68], [1.33, 7.47, 20.03], [4.1, 3.69, 19.92], [1.43, 3.86, 20.13], [4.0, 0.08, 20.02], [2.67, 1.88, 21.29], [2.68, 5.68, 21.33], [5.32, 7.55, 21.36], [5.33, 3.78, 21.36], [0.12, 1.89, 21.38], [5.25, 5.66, 21.37], [3.85, 3.7, 22.5], [1.21, 7.49, 22.84], [3.91, 0.07, 22.58], [1.15, 3.84, 22.91], [5.35, 5.68, 24.12], [0.01, 1.88, 24.04], [2.7, 3.77, 23.92], [2.7, 0.0, 23.95], [2.67, 5.66, 23.94], [2.51, 1.89, 23.96], [4.16, 3.74, 25.04], [4.17, 0.03, 25.07], [2.54, 1.88, 39.12], [5.19, 1.88, 39.12], [3.86, 7.55, 37.91], [1.18, 7.55, 37.8], [5.19, 1.88, 36.46], [2.52, 1.88, 36.46], [1.18, 7.55, 35.12], [3.86, 7.55, 35.08], [2.52, 1.88, 33.73], [5.19, 1.88, 33.73], [3.86, 7.55, 32.35], [1.18, 7.55, 32.35], [5.2, 1.88, 30.95], [2.52, 1.88, 30.97], [1.17, 7.55, 29.6], [3.86, 7.55, 29.62], [2.5, 1.89, 28.2], [5.19, 1.88, 28.09], [3.76, 0.0, 26.98], [1.24, 7.55, 26.81], [2.54, 5.66, 39.12], [5.19, 5.66, 39.12], [3.86, 3.77, 37.91], [1.18, 3.77, 37.8], [5.19, 5.66, 36.46], [2.52, 5.66, 36.46], [1.18, 3.77, 35.12], [3.86, 3.77, 35.08], [2.52, 5.66, 33.73], [5.19, 5.66, 33.73], [3.86, 3.77, 32.35], [1.18, 3.77, 32.35], [5.2, 5.66, 30.95], [2.52, 5.66, 30.97], [1.17, 3.78, 29.6], [3.86, 3.77, 29.62], [2.5, 5.66, 28.19], [5.18, 5.66, 28.08], [3.78, 3.76, 26.96], [1.24, 3.77, 26.84]], "relaxed_positions_A": [[4.33, 3.74, 6.96], [4.32, 7.54, 7.0], [5.27, 5.64, 7.92], [5.29, 1.87, 7.96], [2.84, 3.74, 8.05], [2.82, 7.55, 8.07], [2.6, 5.64, 7.92], [2.48, 1.87, 7.86], [1.25, 7.49, 9.14], [3.93, 3.67, 9.47], [1.31, 3.79, 9.22], [3.87, 0.05, 9.54], [2.65, 1.88, 10.71], [2.65, 5.63, 10.66], [0.01, 7.54, 10.66], [5.34, 3.75, 10.66], [0.13, 1.86, 10.68], [5.26, 5.65, 10.64], [4.01, 3.67, 12.02], [1.43, 7.44, 11.9], [4.12, 0.06, 12.12], [1.33, 3.85, 12.01], [5.35, 5.65, 13.34], [5.35, 1.87, 13.34], [2.67, 3.76, 13.34], [2.67, 7.54, 13.34], [2.83, 5.65, 13.34], [2.52, 1.87, 13.34], [1.26, 7.43, 14.6], [4.09, 3.65, 14.6], [1.41, 3.87, 14.75], [3.94, 0.09, 14.75], [2.67, 1.88, 16.01], [2.67, 5.65, 16.01], [5.35, 7.54, 16.01], [5.35, 3.76, 16.01], [0.15, 1.88, 16.01], [5.2, 5.65, 16.01], [3.94, 3.66, 17.27], [1.41, 7.44, 17.27], [4.09, 0.1, 17.42], [1.26, 3.87, 17.42], [5.35, 5.66, 18.68], [5.35, 1.88, 18.68], [2.67, 3.77, 18.68], [2.67, 7.55, 18.68], [2.83, 5.66, 18.68], [2.52, 1.88, 18.68], [1.34, 7.46, 20.03], [4.12, 3.67, 19.9], [1.44, 3.87, 20.14], [4.01, 0.1, 20.01], [2.67, 1.88, 21.3], [2.68, 5.68, 21.36], [5.32, 7.54, 21.37], [5.34, 3.79, 21.36], [0.14, 1.89, 21.38], [5.23, 5.66, 21.34], [3.85, 3.69, 22.49], [1.21, 7.46, 22.86], [3.92, 0.09, 22.57], [1.14, 3.87, 22.93], [5.41, 5.68, 24.25], [0.03, 1.88, 24.04], [2.72, 3.77, 23.91], [2.73, 0.0, 23.93], [2.7, 5.67, 23.95], [2.49, 1.89, 23.93], [4.14, 3.73, 25.07], [4.15, 0.05, 25.1], [2.49, 1.89, 39.19], [5.14, 1.89, 39.19], [3.81, 7.56, 37.98], [1.13, 7.56, 37.86], [5.14, 1.89, 36.53], [2.47, 1.89, 36.53], [1.13, 7.56, 35.18], [3.81, 7.56, 35.15], [2.47, 1.89, 33.8], [5.15, 1.89, 33.8], [3.81, 7.56, 32.41], [1.13, 7.56, 32.41], [5.14, 1.89, 31.03], [2.47, 1.89, 31.04], [1.12, 7.54, 29.66], [3.8, 7.55, 29.68], [2.44, 1.89, 28.25], [5.13, 1.89, 28.19], [3.73, 0.02, 27.01], [1.17, 7.59, 26.89], [2.49, 5.67, 39.19], [5.14, 5.67, 39.19], [3.81, 3.78, 37.98], [1.13, 3.78, 37.86], [5.14, 5.67, 36.53], [2.47, 5.67, 36.53], [1.13, 3.78, 35.18], [3.81, 3.78, 35.15], [2.47, 5.67, 33.8], [5.15, 5.67, 33.8], [3.81, 3.78, 32.41], [1.13, 3.78, 32.41], [5.14, 5.67, 31.03], [2.47, 5.67, 31.04], [1.12, 3.79, 29.66], [3.8, 3.79, 29.68], [2.43, 5.67, 28.2], [5.12, 5.67, 28.11], [3.75, 3.76, 26.99], [1.17, 3.75, 26.91]], "largest_force_eV_per_A": 0.056}, "notes_on_the_results": {"warnings": ["LaAlO₃'s bare levels, and so the dipole, are those of its partly filled plane, and may be far from a real surface's. So may the line-up, where the crystals hardly bond."]}, "run_times": ["structure search with the learned potential PET-MAD and D3 (110 atoms): 639 s on 16 vCPUs (AMD EPYC).", "r²SCAN+rVV10 potentials and edges of a bulk crystal in our DFT code (10 atoms): 9 s on 16 vCPUs (Intel Xeon).", "HSE06 band edges of a bulk crystal in our DFT code (10 atoms): 6 s on 16 vCPUs (AMD EPYC).", "r²SCAN+rVV10 relaxation of a slab in our DFT code, 7 runs (40 to 110 atoms): 35 to 447 s each on 16 vCPUs (AMD EPYC, Intel Xeon).", "r²SCAN+rVV10 single point of a slab in our DFT code, 7 runs (40 to 110 atoms): 32 to 236 s each on 16 vCPUs (AMD EPYC, Intel Xeon)."]}